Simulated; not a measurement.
{"series": "S replaced by X (11.5 per nm², or 1 for each (1×1) cell of the unreconstructed face), on a monolayer of MoS₂", "what_changes": "the halogen X", "about": "These values are gathered from the members' own records, and the series may have further members that aren't given here. A pair of members is compared in the methods that have both. The methods disagree on it if two put it in opposite orders, each by more than any stated margin, and it's otherwise too close to tell if one is within that margin. Signs are counted likewise. A percentage is null where the mean size is within the margin. Agreement between methods doesn't show that they're right.", "quantities": [{"quantity": "the mean energy of S(surface) + HX(g) + 1/2 H₂(g) → X(surface) + H₂S(g), in eV", "methods_and_checks": ["r²SCAN+rVV10, on the lowest structures that a search on learned potentials and DFT's relaxations found. A mean or a change counts from the starting surface. RPBE, rev-vdW-DF2 and HSE06 are single points on the r²SCAN+rVV10 structures and lattice, and of those only rev-vdW-DF2 has dispersion. The cell keeps the untreated lattice, so a modified layer can be strained. Energies have no zero-point, thermal or spin–orbit terms, and none is a barrier. These values haven't been checked against measurements."], "agreement": {"margin": 0.03, "all methods": {"on_each_pair's_order": {"agree": 1, "disagree": 0}}, "RPBE against r²SCAN+rVV10": {"on_each_pair's_order": {"agree": 1, "disagree": 0}, "mean_difference": 0.05, "mean_absolute_difference_as_percent_of_the_mean_size": 8.2}, "rev-vdW-DF2 against r²SCAN+rVV10": {"on_each_pair's_order": {"agree": 1, "disagree": 0}, "mean_difference": 0.14, "mean_absolute_difference_as_percent_of_the_mean_size": 11.4}, "HSE06 against r²SCAN+rVV10": {"on_each_pair's_order": {"agree": 1, "disagree": 0}, "mean_difference": 0.05, "mean_absolute_difference_as_percent_of_the_mean_size": 4.1}}}, {"quantity": "the rise of the vacuum level over the slab's inside, in eV", "methods_and_checks": ["r²SCAN+rVV10, on the lowest structures that a search on learned potentials and DFT's relaxations found. A mean or a change counts from the starting surface. RPBE, rev-vdW-DF2 and HSE06 are single points on the r²SCAN+rVV10 structures and lattice, and of those only rev-vdW-DF2 has dispersion. The cell keeps the untreated lattice, so a modified layer can be strained. Energies have no zero-point, thermal or spin–orbit terms, and none is a barrier. These values haven't been checked against measurements."], "agreement": {"margin": 0.03, "all methods": {"on_each_pair's_order": {"agree": 1, "disagree": 0}}, "RPBE against r²SCAN+rVV10": {"on_each_pair's_order": {"agree": 1, "disagree": 0}, "mean_difference": 0.035, "mean_absolute_difference_as_percent_of_the_mean_size": 4.0}, "rev-vdW-DF2 against r²SCAN+rVV10": {"on_each_pair's_order": {"agree": 1, "disagree": 0}, "mean_difference": 0.075, "mean_absolute_difference_as_percent_of_the_mean_size": 8.7}, "HSE06 against r²SCAN+rVV10": {"on_each_pair's_order": {"agree": 1, "disagree": 0}, "mean_difference": -0.01, "mean_absolute_difference_as_percent_of_the_mean_size": 3.5}}}]}